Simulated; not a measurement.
{"material": "P-3m1 GeSb₄Te₇(0001) on Pnma MoO₃(100)", "family": "junctions of semiconductors and insulators", "design": {"substrate": "MoO3", "film": "GeSb4Te7", "fit": 1}, "method": "Our DFT code. r²SCAN+rVV10 with PAW at 480 eV and a dipole correction, on two stoichiometric slabs that meet at one interface, in vacuum. A metal's slab is about 12 Å thick, and another's about 18 to 22 Å, or less in the densest crystals. The learned potential PET-MAD, with D3, thins the strained film, relaxes each slab's far face, and searches the placings of a few stored endings. It moves a magnetic metal, and some other magnets, only as a whole, and those thin as a usual metal does. For up to three pairs of endings, DFT then relaxes up to 6 Å on each side of the interface, with the rest of the film rigid, and the same atoms of each slab alone. The values are those of the pair with the highest work of separation less the cost of its two cuts, which is the potential's less what the bare slabs gain in DFT. Band edges are the unstrained bulk crystals' in HSE06, plus spin–orbit shifts from r²SCAN in VASP where an element is as heavy as Cu (in a magnet, only with Se, Br, Te or I). They are lined up by the atoms' potentials in each slab's middle, and followed to the interface along any field there. Where a metal's carriers enter r²SCAN's own bands, they are read just behind the relaxed atoms. The crystals were relaxed once beforehand in VASP's r²SCAN+rVV10, and PET-MAD ranked their faces.", "check_against_measurements": {"summary": "The valence offsets were compared with published measurements on 103 pairs, whatever face was measured, and the conduction offsets on 40, many of them derived from measured gaps. They were 0.91 and 0.93 eV off (root mean square). Half of the valence offsets were within 0.38 eV, but 19 missed by over 1 eV, and the worst by 3.9 eV. Sorted afterwards, those with a face that is said to be made neutral by a partly filled plane, or with a warning of a field, did no better than predicting no change, and those with a gap of over 6 eV were about 1.2 eV off. The work and the dipole are unchecked. About a fifth of the library was added after this comparison: most of its magnets, ordered alloys and semimetals, every crystal of over 24 atoms, and those with Pr, Nd or a noble gas.", "properties": {"valence offset": {"bar": "missed, with a mean error in a change of 0.92 eV, against a bar of 0.35 and 1.76 for predicting no change", "least_change_taken_as_resolved": "0.95 eV"}, "conduction offset": {"bar": "missed, with a mean error in a change of 0.70 eV, against a bar of 0.35 and 1.42 for predicting no change", "least_change_taken_as_resolved": "0.95 eV"}}}, "no_result": "The band edges of bulk GeSb₄Te₇ couldn't be calculated, so no DFT was run on the interface. The electrons did not reach self-consistency.", "run_times": ["structure search with the learned potential PET-MAD and D3 (276 atoms): 788 s on 16 vCPUs (AMD EPYC).", "r²SCAN+rVV10 potentials and edges of a bulk crystal in our DFT code, 2 runs (12 to 16 atoms): 6 to 17 s each on 16 vCPUs (AMD EPYC).", "HSE06 band edges of a bulk crystal in our DFT code, 2 runs (12 to 16 atoms): 13 to 36 s each on 16 vCPUs (AMD EPYC, Intel Xeon)."]}